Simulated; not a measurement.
{"formula": "Ra4La2RuSbO12", "space_group": "R-3m", "property": "orbital make-up of the electronic states", "method": {"name": "r²SCAN, with Löwdin's projections of the states", "program": "our DFT code", "known_error": "In our tests on 61 crystals, our DFT code and VASP agreed within 0.05 eV on a centre and 1 point on a share nine times in ten, but another choice of orbitals often changes a share by 10 to 60% of itself, and typically moves a centre by 0.1 eV, or by 0.3 for an early metal's d and 0.7 for a metal's p."}, "notes": ["Our DFT code projects the states on free atoms' orbitals, made orthogonal by Löwdin's method, and our own script averages over energy, so counts and shares are approximate.", "A shell's centre is the mean energy of the middle 80% of its filled states, over all its element's atoms, and its marks are the means around their 10% and 90% points. Its count includes its share of the bonds, so a formally empty shell has one too.", "What a shell has below the lowest energy that is counted, as in the 2s bands of N, O and F, is left out, so its count can be short.", "Energies are from the valence-band top, and states are counted down to −12 eV, or −17 for Sb 5s. A shell may have gaps between its marks, so its centre is a mean and needn't be a level. Weight in a distant band can pull a mark far out, and the centre too.", "The shares of the highest filled and the lowest empty state are means over any states that are degenerate with them. Those within 0.3 eV can differ, since a flatter band nearby can outweigh that state.", "The rest of the states lies in shells that aren't named, such as most elements' outer s, or in no orbital, as between the atoms. Most metals' empty p shells aren't projected on, so their neighbours' counts and shares take in part of that weight.", "The empty d shell of Ra is projected on for the shares, and not for the counts.", "The d shells of Ra and La are wide enough to take in part of the neighbours' states, so their weight in the filled states can be too high.", "The f shell of La is empty in the free atom, so its count is mixed in from other states, and its weight in the filled states depends much on the projection.", "These states are calculated without spin–orbit coupling, which would split Sb 5p.", "The remaining notes are on the crystal's structure and ground state.", "Nearly all the compounds of Ra from which the hull is built are copies of like elements' compounds, so a missing competing phase is likelier than usual.", "The magnetic orders were compared without spin–orbit coupling, which is strong on Ru, and can change which is lowest.", "r²SCAN can choose the wrong magnetic order, or give one to a crystal that really has none."], "caution": "The crystal's structure or ground state is in some doubt; see the notes after the results.", "structure": {"cell": {"a": 6.148, "c": 30.117}, "sites": [["Ra", "6c", 0, 0, 0.1237], ["Ra", "6c", 0, 0, 0.3738], ["La", "6c", 0, 0, 0.2502], ["Ru", "3a", 0, 0, 0], ["Sb", "3b", 0, 0, 0.5], ["O", "18h", 0.1511, 0.8489, 0.9624], ["O", "18h", 0.153, 0.847, 0.4616]], "relaxed_in": "r²SCAN", "starting_structure": "a guess, made by putting other elements into another crystal's structure, with its cell estimated from like compounds, by learned potentials and a fit to DFT's volumes"}, "values": {"filled_shells": {"La 5d": {"electrons_per_atom": 1.4, "centre_eV": -3.02, "lower_mark_eV": -7.7, "upper_mark_eV": -1.4}, "La 4f": {"electrons_per_atom": 0.3, "centre_eV": -1.9, "lower_mark_eV": -4.5, "upper_mark_eV": -0.9}, "Ru 4d": {"electrons_per_atom": 5.5, "centre_eV": -3.87, "lower_mark_eV": -5.1, "upper_mark_eV": -0.2}, "Sb 5s": {"electrons_per_atom": 0.7, "centre_eV": -7.49, "lower_mark_eV": -9.9, "upper_mark_eV": -7.4}, "Sb 5p": {"electrons_per_atom": 1.1, "centre_eV": -4.35, "lower_mark_eV": -4.9, "upper_mark_eV": -3.5}, "O 2p": {"electrons_per_atom": 5.0, "centre_eV": -2.15, "lower_mark_eV": -4.5, "upper_mark_eV": -0.9}}, "shares_within_0.3_eV_of_the_valence_band_top_percent": {"O 2p": 51, "Ru 4d": 39, "Ra 6d": 4, "La 5d": 2, "La 4f": 1, "the rest": 4}, "shares_within_0.3_eV_of_the_conduction_band_bottom_percent": {"Ru 4d": 63, "O 2p": 26, "La 5d": 4, "Ra 6d": 4, "La 4f": 1, "the rest": 3}, "shares_of_the_highest_filled_state_percent": {"O 2p": 54, "Ru 4d": 38, "Ra 6d": 3, "La 4f": 1, "the rest": 4}, "shares_of_the_lowest_empty_state_percent": {"Ru 4d": 63, "O 2p": 20, "La 5d": 8, "Ra 6d": 5, "La 4f": 1, "the rest": 3}}, "ground_state": {"method": "r²SCAN", "program": "our DFT code", "energy_above_hull_meV_per_atom": 1, "magnetic_order": "antiferromagnetic"}, "notes_on_the_results": {"notes": ["The remaining notes are on the crystal's structure and ground state.", "The crystal's relaxation began in space group P-1 with 20 atoms in the primitive cell, and ended within 0.03 Å of the higher symmetry of space group R-3m.", "A non-collinear magnetic order, of which none was calculated, is likely to be lower.", "Without a U, the gap in r²SCAN of a compound with moments on an open d shell can be several times too narrow."]}, "run_times": {"this_property": ["Our DFT code, r²SCAN single point with density of states, 2 runs (40 atoms, 36 k-points, 324-point k-mesh for the density of states, spin-polarised): 8.5 to 12 min each on 16 vCPUs (Intel Xeon).", "Of these, the runs added for the analysis of the shells (methods run: r²SCAN) used 3.1 vCPU-hours.", "Of these, the runs added for the analysis of the band edges (methods run: r²SCAN) used 2.3 vCPU-hours.", "A calculation may also rest on runs that weren't added for it."]}}